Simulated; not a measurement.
{"title": "Ordered monolayers of R–Si(OH)₃ (R = 1H,1H,2H,2H-perfluorodecyl) on hydroxylated α-Al₂O₃(0001), with 15.3 bridging OH per nm²", "method": "Plane-wave PAW DFT in VASP 6.6.1, at 0 K with no vibrations. rev-vdW-DF2 relaxed the structures, and r²SCAN+rVV10, optB88-vdW and BEEF-vdW are single points on those. The three vdW-DFs use VASP's recommended PAW datasets at 500 eV, and r²SCAN+rVV10 harder ones at 600 eV. The single points have real-space projectors, a dipole correction and on a metal a finer mesh of k-points than the relaxations. Smearing is Gaussian, of 0.15 eV on a metal and otherwise 0.03, and energies are extrapolated to none. At each density, rigid molecules with extended chains were packed from random starts, the learned potential PET-MAD-S with D3 relaxed and varied the best of those, and DFT relaxed the lowest few. The free molecule is the lowest of up to four conformers, with its chain extended.", "known_errors": "This kind of calculation missed our marks against measured monolayers, each of which was compared at its measured density, or else at the one with the lowest energy per molecule. For 33 layers the change of work function was off by 0.5 to 0.6 eV (69 to 87%, by the functional), mostly too negative, which is about as poor as guessing one value. Only 8 of those were measured from a clean face, and there rev-vdW-DF2 was off by 0.4 eV (56%). The tilts of 22 were off by 23° (109%), mostly too large. The thicknesses of 13 were off by 18%, and the densities of 18 by 19%, both mostly too small. The energies are unchecked. A second, harder search of 55 random layers found a packing over 0.1 eV lower for 3 of them, by up to 0.3 eV (16%). It moved their changes of work function, which depend strongly on the packing, by about 0.14 eV (12%) on average, and by up to 1.6 eV. Finer k-points moved 16 layers' energies by at most 0.02 eV (0.3% on average). The layer is a perfect crystal with at most three molecules in its cell, on a flat face. So small a cell can space the heads unevenly, which overstates a layer's crowding. A real layer has disordered chains, domains and pinholes, and may rebuild the face, as thiolates do on Cu, Ag and Au by binding adatoms. The search started from the stated form of the head, with acidic protons free to move, so another form may be lower. No barrier to forming the layer, or to its falling apart, was calculated. The energies leave out the entropy that a gas loses on binding, and any solvent, so they don't by themselves say which density forms. Its silanols aren't condensed with each other, as a real silane layer's partly are.", "face": {"name": "hydroxylated α-Al₂O₃(0001), with 15.3 bridging OH per nm²", "made": "The slab was cut from the bulk crystal, with 4 Al–O₃–Al layers, of which the lowest is held. Each outer Al was replaced by three H. Its back is bare and relaxed. It keeps the lattice constants of r²SCAN+rVV10, and was relaxed again in each layer's own cell."}, "molecule": {"formula": "C₁₀H₇F₁₇O₃Si", "smiles": "O[Si](O)(O)CCC(F)(F)C(F)(F)C(F)(F)C(F)(F)C(F)(F)C(F)(F)C(F)(F)C(F)(F)F", "R": "1H,1H,2H,2H-perfluorodecyl"}, "equation": "O–H* + R–Si(OH)₃ → O–Si(OH)₂R* + H₂O", "notation": "* marks what is on the face, and a negative energy is downhill from the clean face and the gas. A tilt is from the face's normal, and the thickness runs from the clean face's highest atom to each molecule's highest, both other than H, and is averaged over the cell's molecules. The change of work function is that of the vacuum level over the face, against that under the slab. It leaves out band bending.", "layers": [{"molecules_per_nm²": 3.41, "area_per_molecule_Å²": 29.3, "molecules_in_the_cell": 2, "k_points": "2×4", "energy_of_the_equation_per_molecule_eV": {"rev-vdW-DF2": -0.96, "r²SCAN+rVV10": -1.22, "optB88-vdW": -1.57, "BEEF-vdW": -0.69}, "energy_per_area_in_rev-vdW-DF2_eV_per_nm²": -3.3, "change_of_work_function_eV": {"rev-vdW-DF2": 1.7, "r²SCAN+rVV10": 1.77, "optB88-vdW": 1.71, "BEEF-vdW": 1.74}, "tilt_of_each_tail_degrees": [28, 32], "thickness_Å": 13.7, "gauche_bonds_within_the_cell's_tails": 0, "each_molecule's_bonds_to_the_face_Å": ["Si–O 1.64", "Si–O 1.65"], "packings_relaxed_with_the_potential": 80, "DFT's_other_packings_above_it_eV_per_molecule": [0.01, 0.04]}, {"molecules_per_nm²": 2.56, "area_per_molecule_Å²": 39.1, "molecules_in_the_cell": 1, "k_points": "2×4", "energy_of_the_equation_per_molecule_eV": {"rev-vdW-DF2": -1.0, "r²SCAN+rVV10": -1.27, "optB88-vdW": -1.62, "BEEF-vdW": -0.7}, "energy_per_area_in_rev-vdW-DF2_eV_per_nm²": -2.6, "change_of_work_function_eV": {"rev-vdW-DF2": 0.49, "r²SCAN+rVV10": 0.54, "optB88-vdW": 0.49, "BEEF-vdW": 0.5}, "tilt_of_each_tail_degrees": [53], "thickness_Å": 11.0, "gauche_bonds_within_the_cell's_tails": 0, "each_molecule's_bonds_to_the_face_Å": ["Si–O 1.64"], "packings_relaxed_with_the_potential": 80, "DFT's_other_packings_above_it_eV_per_molecule": [0.01, 0.04]}], "between_the_densities": {"molecules_per_nm²_with_the_lowest_energy_per_molecule": {"rev-vdW-DF2": 2.56, "r²SCAN+rVV10": 2.56, "optB88-vdW": 2.56, "BEEF-vdW": 2.56}, "one_density_is_within_0.05_eV_of_the_lowest_in_every_method": true, "energy_of_each_added_molecule_eV": {"from 2.56 to 3.41 per nm²": {"rev-vdW-DF2": -0.8, "r²SCAN+rVV10": -1.1, "optB88-vdW": -1.4, "BEEF-vdW": -0.7}}, "note": "An added molecule's energy is a small difference between two layers, which magnifies their errors several times."}, "structure_of_one_layer": {"molecules_per_nm²": 3.41, "cell_Å": [[1.797, 12.447, 0.0], [-4.491, 1.556, 0.0], [0.0, 0.0, 42.0]], "atoms_Å": ["Al -4.49 1.56 1.00 held", "O 1.12 8.37 1.14 held", "O -0.62 3.01 1.14 held", "O -3.19 2.62 1.14 held", "Al -3.59 4.15 2.00 held", "Al -1.80 2.08 2.30", "O -3.88 5.60 3.29", "O -0.22 1.62 3.29", "O -2.19 3.66 3.29", "Al -1.80 9.34 4.19", "Al -3.59 4.14 4.63", "O -0.61 3.20 5.50", "O -3.38 2.52 5.51", "O -2.27 5.15 5.46", "Al -1.79 2.08 6.48", "Al -0.89 4.65 6.75", "O -2.02 3.55 7.63", "H -2.93 3.93 7.65", "O -0.44 8.95 7.94", "O -2.30 10.88 7.68", "H -2.64 10.69 8.57", "Al -0.90 4.67 1.00 held", "O -1.57 0.59 1.14 held", "O -1.52 7.68 1.14 held", "O 0.40 5.74 1.14 held", "Al 0.00 7.26 2.00 held", "Al -2.69 6.74 2.30", "O -0.28 8.72 3.31", "O -1.11 6.30 3.29", "O -3.09 8.34 3.30", "Al -4.49 1.56 4.18", "Al -0.00 7.26 4.64", "O -1.51 7.91 5.52", "O 0.23 5.61 5.47", "O -3.22 9.83 5.53", "Al -2.68 6.72 6.40", "Al -1.85 9.34 6.79", "O -3.03 8.19 7.61", "H -2.68 7.88 8.48", "O -2.95 1.10 7.63", "H -2.76 0.14 7.67", "O -0.38 1.51 7.80", "Al -1.80 9.34 1.00 held", "O -2.47 5.26 1.14 held", "O -2.42 12.34 1.14 held", "O -0.50 10.40 1.14 held", "Al -0.90 11.93 2.00 held", "Al 0.90 9.85 2.30", "O -1.18 13.38 3.30", "O -2.01 10.96 3.31", "O 0.49 11.44 3.31", "Al -0.90 4.66 4.17", "Al -0.90 11.94 4.65", "O -2.43 12.55 5.49", "O -0.71 10.30 5.57", "O 0.42 12.94 5.52", "Al 0.88 9.89 6.46", "Al 0.02 0.02 6.77", "O 0.61 11.37 7.62", "H 0.91 11.29 8.55", "O -3.82 5.73 7.57", "H -3.68 5.98 8.50", "O -1.28 6.19 7.64", "H -0.47 6.75 7.65", "Si -0.50 8.86 9.58", "O -1.80 7.89 10.04", "O 0.89 8.29 10.22", "C -0.68 10.47 10.51", "C -0.88 10.27 12.02", "C -0.97 11.61 12.72", "F 0.09 12.43 12.37", "F -2.13 12.27 12.32", "C -0.97 11.56 14.28", "F -2.13 10.96 14.69", "F 0.07 10.77 14.67", "C -0.81 12.96 14.98", "F 0.47 13.38 14.80", "F -1.65 13.86 14.39", "C -1.13 12.93 16.53", "F -0.61 11.80 17.07", "F -2.48 12.90 16.68", "C -0.56 14.17 17.30", "F -1.04 15.30 16.70", "F 0.80 14.17 17.20", "C -0.91 14.21 18.84", "F -2.26 14.19 19.00", "F -0.39 13.09 19.42", "C -0.35 15.47 19.59", "F -0.89 16.59 19.04", "F 1.00 15.52 19.45", "C -0.66 15.50 21.13", "F -0.10 16.63 21.64", "F -1.99 15.54 21.36", "F -0.13 14.44 21.76", "H -1.63 7.00 10.40", "H 1.27 7.38 10.20", "H 0.28 11.00 10.36", "H -1.45 11.13 10.10", "H -0.05 9.70 12.46", "H -1.82 9.73 12.24", "Si -4.95 3.18 9.44", "O -6.36 3.52 10.18", "O -4.49 1.63 9.95", "C -3.80 4.44 10.24", "C -3.56 4.18 11.74", "C -2.76 5.32 12.33", "F -1.56 5.49 11.62", "F -3.43 6.52 12.20", "C -2.37 5.13 13.83", "F -3.49 4.76 14.52", "F -1.48 4.09 13.88", "C -1.75 6.39 14.55", "F -0.64 6.79 13.84", "F -2.67 7.39 14.51", "C -1.34 6.16 16.05", "F -0.47 5.11 16.12", "F -2.46 5.85 16.76", "C -0.67 7.41 16.74", "F -1.48 8.49 16.55", "F 0.53 7.67 16.14", "C -0.43 7.24 18.28", "F -1.63 7.19 18.93", "F 0.22 6.06 18.49", "C 0.42 8.39 18.93", "F -0.02 9.61 18.49", "F 1.73 8.25 18.55", "C 0.38 8.42 20.49", "F 1.32 9.30 20.93", "F -0.82 8.83 20.94", "F 0.66 7.20 21.00", "H -7.22 3.20 9.80", "H -4.62 1.49 10.91", "H -2.84 4.47 9.72", "H -4.32 5.41 10.15", "H -2.98 3.25 11.88", "H -4.50 4.10 12.30"]}, "run_times": ["rev-vdW-DF2 relaxation of a molecule in VASP, with the learned potential PET-MAD-S choosing the steps, 2 runs (38 atoms): 879 to 1,079 s each on 32 vCPUs (AMD EPYC).", "single points of a molecule in VASP, in rev-vdW-DF2, optB88-vdW, BEEF-vdW (38 atoms): 2,614 s on 32 vCPUs (AMD EPYC).", "single points of a molecule in VASP, in r²SCAN+rVV10 (38 atoms): 759 s on 32 vCPUs (AMD EPYC).", "rev-vdW-DF2 relaxation of a molecule in VASP, with the learned potential PET-MAD-S choosing the steps (3 atoms): 206 s on 8 vCPUs (AMD EPYC).", "single points of a molecule in VASP, in rev-vdW-DF2, optB88-vdW, BEEF-vdW (3 atoms): 410 s on 8 vCPUs (AMD EPYC).", "single points of a molecule in VASP, in r²SCAN+rVV10 (3 atoms): 295 s on 8 vCPUs (AMD EPYC).", "search over packings with the learned potential PET-MAD-S and D3 (136 atoms): 936 s on 32 vCPUs (AMD EPYC).", "rev-vdW-DF2 relaxation in VASP, with the learned potential PET-MAD-S choosing the steps, 9 runs (66 to 136 atoms): 918 to 16,934 s each on 32 vCPUs (AMD EPYC, Intel Xeon).", "single points in VASP, in rev-vdW-DF2, optB88-vdW, BEEF-vdW, 3 runs (66 to 136 atoms): 1,060 to 1,987 s each on 32 vCPUs (AMD EPYC).", "single points in VASP, in r²SCAN+rVV10, 4 runs (44 to 136 atoms): 708 to 2,108 s each on 32 vCPUs (AMD EPYC).", "single points in VASP, in rev-vdW-DF2, with spin, 2 runs (79 to 136 atoms): 564 to 1,435 s each on 32 vCPUs (AMD EPYC).", "search over packings with the learned potential PET-MAD-S and D3 (79 atoms): 529 s on 16 vCPUs (AMD EPYC).", "rev-vdW-DF2 relaxation in VASP, with the learned potential PET-MAD-S choosing the steps, 2 runs (44 atoms): 659 to 961 s each on 16 vCPUs (AMD EPYC).", "single points in VASP, in rev-vdW-DF2, optB88-vdW, BEEF-vdW (44 atoms): 579 s on 16 vCPUs (AMD EPYC)."]}